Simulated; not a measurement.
{"material": "I-42d SiO₂(100) on Im-3 IrAs₃(110)", "family": "junctions of semiconductors and insulators", "design": {"substrate": "IrAs3", "film": "SiO2 I-42d", "fit": 1}, "method": "One abrupt interface between two stoichiometric slabs in vacuum, at 0 K, with the film strained to the substrate. Indices are on the axes of each space group's standard setting. Each crystal was relaxed beforehand in r²SCAN+rVV10 in VASP. The learned potential PET-MAD ranked its faces and endings, and with D3 chose the arrangement, and but for magnetic metals and some other magnets set the film's thinning and inner displacements and each slab's far face, which DFT holds as they are. r²SCAN+rVV10 in our DFT code (PAW, 480 eV, dipole correction) relaxed up to 6 Å on each side of the interface, and the same atoms of each slab alone, for up to three pairs of endings. The values are those of the pair with the highest work of separation less the cost of its two cuts, which is the potential's less what the bare slabs gain in DFT. That pair's bare film is then compared, by its shape, with a table, made once beforehand, of the substrates that this library's calculations relaxed for the same cut of its face. Here the most like of them lies clearly above the lowest in a cell that tiles this one, of those with no more paired anions. So the film is also started from that lowest slab, strained to fit, and relaxed and run in the same way as the search's. It ends 0.72 J/m² lower, so the work of separation, the film's bare levels and the dipole are that film's. The field that carries the film's band edges to the interface in the joined cell is still fitted with the search's own film. Band edges are those of the unstrained bulk crystals in HSE06, plus any spin–orbit shift, lined up by the atoms' potentials in each slab's middle, and followed to the interface along any field there. The spin–orbit shifts of IrAs₃ are from r²SCAN in VASP. A bare slab's levels follow its field only until a band edge reaches the Fermi level, but the dipole follows it all the way, as the joined cell's levels do.", "check_against_measurements": {"summary": "The valence offsets were compared with published measurements on 103 pairs, whatever face was measured, and the conduction offsets on 40, many of them derived from measured gaps. They were 0.91 and 0.93 eV off (root mean square). Half of the valence offsets were within 0.38 eV, but 19 missed by over 1 eV, and the worst by 3.9 eV. Sorted afterwards, those with a face that is said to be made neutral by a partly filled plane, or with a warning of a field, did no better than predicting no change, and those with a gap of over 6 eV were about 1.2 eV off. The work and the dipole are unchecked. About a fifth of the library was added after this comparison: most of its magnets, ordered alloys and semimetals, every crystal of over 24 atoms, and those with Pr, Nd or a noble gas.", "properties": {"valence offset": {"bar": "missed, with a mean error in a change of 0.92 eV, against a bar of 0.35 and 1.76 for predicting no change", "least_change_taken_as_resolved": "0.95 eV"}, "conduction offset": {"bar": "missed, with a mean error in a change of 0.70 eV, against a bar of 0.35 and 1.42 for predicting no change", "least_change_taken_as_resolved": "0.95 eV"}}}, "known_limit": "Our DFT code often warns that a k-mesh, which is shifted off Γ, lacks the crystal's symmetry. For 107 bulk crystals with that warning, the HSE06 gaps were within 0.1 eV of VASP's. Its effect on the slabs is untested.", "warnings": ["Nothing tests how far the two crystals would react in time, or whether this interface could be grown. Other faces, endings or oxygen contents can give very different values."], "caution": "Some of these results are doubtful; see the notes after them.", "substrate": {"formula": "IrAs3", "space_group": "Im-3", "lattice_lengths_A": [8.492, 8.492, 8.492], "face": "(110)", "cells_in_the_ending": 1, "outer_planes_before_relaxing": "Ir, As₂ at 0.9 Å, As at 1.2 Å, As₂ at 2.1 Å (the cut goes through a plane of Ir₂, and leaves it partly filled, with Ir)", "on_the_relaxed_bare_face": "each element's outermost atom lies at a depth of 0.0 Å for Ir and 0.3 Å for As", "hse06_gap_eV": 0.73, "r2scan_rvv10_gap_without_spin_orbit_coupling_eV": 0.4, "spin_orbit_coupling_included": true, "bare_ionisation_energy_eV": 4.3, "bare_electron_affinity_eV": 3.57}, "film": {"formula": "SiO2", "space_group": "I-42d", "lattice_lengths_A": [4.886, 4.886, 7.298], "face": "(100)", "cells_in_the_ending": 1, "outer_planes_before_relaxing": "O, O at 0.7 Å, Si₂ at 1.2 Å, O at 1.7 Å (the cut goes through a plane of O₂, and leaves it partly filled, with O)", "on_the_relaxed_bare_face": "each element's outermost atom lies at a depth of 0.0 Å for O and 1.2 Å for Si", "note": "The lattice lengths are the unstrained crystal's, and the bare levels the strained film's.", "hse06_gap_eV": 7.83, "r2scan_rvv10_gap_without_spin_orbit_coupling_eV": 6.53, "spin_orbit_coupling_included": false, "bare_ionisation_energy_eV": 9.75, "bare_electron_affinity_eV": 1.93}, "fit": "3 cells of SiO₂(100) on 2 of IrAs₃(110), with [011] along [001], in 102.0 Å² and 272 atoms; the film is strained by +0.4% and −5.0% in the plane and +1.4% along its normal", "values": {"valence_offset_eV": -4.91, "conduction_offset_eV": 2.19, "work_of_separation_J_per_m2": 0.92, "shortest_distance_across_A": 1.78, "interface_dipole_eV": 0.61, "alignment": "straddling (type I), with the lower conduction edge in IrAs₃ and the higher valence edge in IrAs₃"}, "standard_errors": {}, "definitions": {"valence_offset_eV": "The film's valence edge less the substrate's.", "conduction_offset_eV": "The film's conduction edge less the substrate's.", "work_of_separation_J_per_m2": "The energy to part the interface into two relaxed slabs, with the film still strained.", "shortest_distance_across_A": "The shortest distance between an atom of the substrate and one of the film.", "interface_dipole_eV": "How far joining raises the film's levels against the substrate's, from where a common vacuum level puts them."}, "search": ["the learned potential PET-MAD, with D3's dispersion, relaxed 64 placings of 2 pairs of endings, and has a work of separation of 1.69 J/m² for this one, against its own bare slabs", "IrAs₃ ends, before relaxing and in one cell of its face, in Ir, As₂ at 0.9 Å, As at 1.2 Å, As₂ at 2.1 Å (the cut goes through a plane of Ir₂, and leaves it partly filled, with Ir)", "SiO₂ ends, before relaxing and in one cell of its face, in O, O at 0.7 Å, Si₂ at 1.2 Å, O at 1.7 Å (the cut goes through a plane of O₂, and leaves it partly filled, with O)"], "other_endings": ["with IrAs₃ ending in IrAs, As₂ at 0.9 Å, As at 1.8 Å, As₂ at 2.1 Å (the cut goes through a plane of Ir₂As₂, and leaves it partly filled, with IrAs), the search's own cells rank 0.21 J/m² behind in the same DFT, and that pair was taken no further"], "bonding": "shortest distance across 1.78 Å (O–As, the film's atom first); contacts within 1.17 times their covalent radii and 0.7 Å of both atoms' shortest: O–As 2.0 per nm² at 1.78–1.93 Å, O–Ir 1.0 per nm² at 1.96 Å, Si–Ir 1.0 per nm² at 2.36 Å, Si–As 2.0 per nm² at 2.44–2.48 Å", "structure": {"cell_A": [[4.903, 6.934, 0.0], [-9.806, 6.934, 0.0], [0.0, 0.0, 57.6]], "symbols": "Ir As As As As As As Ir Ir As As As As As As Ir Ir As As As As As As Ir Ir As As As As As As Ir Ir As As As As As As Ir Ir As As As As As As Ir Ir As As As As As As Ir Ir As As As As As As Ir Ir As As As As As As Ir Ir As As As As As As Ir Ir As As As As As As Ir Ir As As As As As As Ir Ir As As As As As As Ir Ir As As As As As As Ir Ir As As As As As As Ir Ir As As As As As As Ir O O Si Si O O O O Si Si O O O O Si Si O O O O Si Si O O O O Si Si O O O O Si Si O O O O Si Si O O O O Si Si O O O O Si Si O O O O Si Si O O O O Si Si O O O O Si Si O O O O Si Si O O O O Si Si O O O O Si Si O O O O Si Si O O O O Si Si O O O O Si Si O O O O Si Si O O O O Si Si O O O O Si Si O O O O Si Si O O O O Si Si O O O O Si Si O O", "substrate_atoms": 128, "positions_from_the_learned_potential_A": [[-6.12, 7.03, 6.99], [-7.35, 8.95, 7.5], [-5.6, 10.69, 7.56], [0.09, 5.17, 7.82], [-4.83, 7.16, 8.88], [-3.61, 9.28, 8.82], [-1.4, 6.21, 9.56], [-6.08, 12.1, 9.65], [1.21, 1.76, 9.63], [1.5, 4.18, 9.7], [-4.99, 10.21, 10.66], [-6.42, 8.2, 10.61], [0.05, 5.17, 11.43], [0.03, 1.56, 11.78], [3.46, 6.38, 11.79], [-1.23, 3.47, 12.67], [-6.13, 6.93, 12.67], [-4.94, 12.31, 13.55], [-8.35, 7.49, 13.55], [-4.94, 8.69, 13.89], [0.03, 3.67, 14.76], [1.46, 5.68, 14.76], [-6.36, 9.7, 15.63], [-8.58, 8.67, 15.68], [-6.13, 12.13, 15.68], [-3.44, 7.64, 15.72], [-0.03, 6.74, 16.59], [-1.46, 4.72, 16.59], [-4.87, 8.64, 17.46], [2.49, 5.03, 17.81], [0.99, 2.91, 17.81], [-6.13, 6.93, 18.68], [-1.23, 3.47, 18.68], [-7.39, 8.84, 19.55], [-5.9, 10.95, 19.55], [-0.03, 5.22, 19.89], [-4.87, 7.13, 20.77], [-3.44, 9.15, 20.77], [-1.46, 6.23, 21.64], [-6.13, 12.13, 21.68], [1.23, 1.73, 21.68], [1.46, 4.17, 21.72], [-4.94, 10.2, 22.6], [-6.36, 8.19, 22.6], [0.03, 5.18, 23.47], [0.03, 1.56, 23.81], [3.44, 6.38, 23.81], [-1.23, 3.47, 24.68], [-6.13, 6.93, 24.68], [-4.94, 12.32, 25.55], [-8.34, 7.49, 25.57], [-4.93, 8.69, 25.97], [0.02, 3.62, 26.77], [1.47, 5.6, 26.63], [-6.37, 9.73, 27.7], [-8.57, 8.66, 27.72], [3.63, 5.23, 27.69], [-3.49, 7.62, 27.89], [0.1, 6.59, 28.47], [-1.45, 4.68, 28.55], [-4.87, 8.99, 29.68], [2.0, 5.1, 29.54], [0.96, 2.81, 29.93], [-1.24, 3.27, 30.55], [1.24, 7.03, 6.99], [0.0, 8.95, 7.5], [-3.15, 3.75, 7.56], [-7.26, 5.17, 7.82], [2.53, 7.16, 8.88], [-1.16, 2.35, 8.82], [-8.75, 6.21, 9.56], [-3.63, 5.16, 9.65], [-1.24, 8.69, 9.63], [-5.86, 4.18, 9.7], [-2.54, 3.27, 10.66], [0.93, 8.2, 10.61], [-2.4, 12.1, 11.43], [-2.42, 8.49, 11.78], [-3.9, 6.38, 11.79], [-3.68, 10.4, 12.67], [1.23, 6.93, 12.67], [-2.49, 5.38, 13.55], [-0.99, 7.49, 13.55], [-2.49, 1.76, 13.89], [-2.42, 10.6, 14.76], [-5.9, 5.68, 14.76], [-3.91, 2.76, 15.63], [-1.23, 8.67, 15.68], [-3.68, 5.2, 15.68], [-0.99, 0.7, 15.72], [-7.39, 6.74, 16.59], [-3.91, 11.66, 16.59], [2.49, 8.64, 17.46], [-4.87, 5.03, 17.81], [-1.46, 9.85, 17.81], [1.23, 6.93, 18.68], [-3.68, 10.4, 18.68], [-0.03, 8.84, 19.55], [-3.44, 4.02, 19.55], [-2.49, 12.16, 19.89], [2.49, 7.13, 20.77], [-0.99, 2.21, 20.77], [-3.91, 13.17, 21.64], [-3.68, 5.2, 21.68], [-1.23, 8.67, 21.68], [-5.9, 4.17, 21.72], [-2.49, 3.27, 22.6], [0.99, 8.19, 22.6], [-7.32, 5.18, 23.47], [-2.42, 8.49, 23.81], [-3.91, 6.38, 23.81], [-3.68, 10.4, 24.68], [1.23, 6.93, 24.68], [-2.49, 5.39, 25.56], [-1.01, 7.48, 25.57], [2.42, 8.69, 25.88], [-2.36, 10.55, 26.73], [-5.89, 5.66, 26.74], [-3.91, 2.77, 27.59], [-1.22, 8.62, 27.74], [-3.7, 5.18, 27.71], [-1.02, 0.74, 27.72], [-7.24, 6.73, 28.57], [-3.84, 11.75, 28.41], [2.37, 8.63, 29.41], [-4.84, 4.94, 29.84], [-1.36, 9.69, 29.97], [-3.49, 10.72, 30.45], [-1.38, 8.71, 50.61], [-4.46, 10.85, 50.19], [-5.7, 9.78, 49.71], [-3.39, 11.39, 49.19], [-1.9, 10.96, 49.16], [-3.71, 12.58, 48.21], [-5.0, 9.38, 48.23], [-6.68, 7.39, 47.63], [-7.94, 6.59, 47.04], [-5.51, 8.37, 47.07], [-9.13, 7.54, 46.54], [-1.22, 9.14, 45.79], [-7.44, 5.69, 45.8], [-4.33, 10.88, 45.13], [-0.65, 10.02, 44.56], [-3.1, 11.76, 44.56], [-1.88, 10.89, 43.99], [-3.67, 12.62, 43.32], [-4.99, 9.16, 43.32], [-6.78, 7.42, 42.65], [-8.01, 6.55, 42.08], [-5.56, 8.29, 42.08], [-9.23, 7.42, 41.51], [-1.22, 9.15, 40.84], [-7.44, 5.69, 40.84], [-4.33, 10.88, 40.18], [-0.65, 10.02, 39.6], [-3.1, 11.76, 39.6], [-1.88, 10.89, 39.03], [-3.67, 12.62, 38.36], [-4.99, 9.16, 38.36], [-6.78, 7.42, 37.7], [-8.01, 6.55, 37.13], [-5.56, 8.29, 37.13], [-9.22, 7.43, 36.54], [-1.2, 9.18, 35.87], [-7.42, 5.55, 36.02], [-4.26, 10.85, 34.87], [-0.74, 9.92, 34.51], [-3.04, 11.88, 34.63], [-1.79, 11.05, 34.02], [-8.41, 6.2, 33.73], [-5.17, 9.11, 33.14], [-7.23, 7.9, 32.03], [-8.3, 6.66, 32.18], [-5.67, 8.21, 31.89], [0.1, 0.31, 31.62], [-2.85, 12.32, 31.4], [-1.38, 1.78, 50.61], [-4.46, 3.91, 50.19], [-0.8, 9.78, 49.71], [-3.39, 4.45, 49.19], [-1.9, 4.03, 49.16], [-3.71, 5.65, 48.21], [-0.1, 9.38, 48.23], [-1.77, 7.39, 47.63], [-3.04, 6.59, 47.04], [-0.6, 8.37, 47.07], [-4.23, 7.54, 46.54], [-1.22, 2.2, 45.79], [-2.54, 5.69, 45.8], [-4.33, 3.95, 45.13], [-0.65, 3.08, 44.56], [-3.1, 4.83, 44.56], [-1.88, 3.95, 43.99], [-3.67, 5.68, 43.32], [-0.09, 9.16, 43.32], [-1.88, 7.42, 42.65], [-3.1, 6.55, 42.08], [-0.65, 8.29, 42.08], [-4.33, 7.42, 41.51], [-1.22, 2.22, 40.84], [-2.54, 5.69, 40.84], [-4.33, 3.95, 40.18], [-0.65, 3.08, 39.6], [-3.1, 4.83, 39.6], [-1.88, 3.95, 39.03], [-3.67, 5.68, 38.36], [-0.09, 9.16, 38.36], [-1.88, 7.42, 37.7], [-3.1, 6.55, 37.13], [-0.65, 8.29, 37.13], [-4.32, 7.42, 36.54], [-1.23, 2.24, 35.91], [-2.61, 5.46, 36.04], [-4.2, 3.64, 34.77], [-0.55, 3.02, 34.68], [-2.99, 4.71, 34.68], [-1.69, 3.99, 34.06], [-3.36, 5.87, 33.64], [-0.72, 8.85, 33.27], [-2.24, 7.22, 31.69], [-3.41, 6.16, 32.08], [-0.95, 8.17, 31.83], [-4.85, 6.85, 31.86], [-3.4, 4.82, 31.13], [-6.28, 8.71, 50.61], [0.44, 3.91, 50.19], [-0.8, 2.85, 49.71], [1.52, 4.45, 49.19], [-6.8, 10.96, 49.16], [1.19, 5.65, 48.21], [-0.1, 2.44, 48.23], [3.13, 7.39, 47.63], [1.87, 6.59, 47.04], [-0.6, 1.43, 47.07], [0.67, 7.54, 46.54], [-6.12, 9.14, 45.79], [2.37, 5.69, 45.8], [0.58, 3.95, 45.13], [-5.56, 10.02, 44.56], [1.8, 4.83, 44.56], [-6.78, 10.89, 43.99], [1.23, 5.68, 43.32], [-0.09, 2.22, 43.32], [3.03, 7.42, 42.65], [1.8, 6.55, 42.08], [-0.65, 1.36, 42.08], [0.57, 7.42, 41.51], [-6.12, 9.15, 40.84], [2.37, 5.69, 40.84], [0.58, 3.95, 40.18], [-5.56, 10.02, 39.6], [1.8, 4.83, 39.6], [-6.78, 10.89, 39.03], [1.23, 5.68, 38.36], [-0.09, 2.22, 38.36], [3.03, 7.42, 37.7], [1.8, 6.55, 37.13], [-0.65, 1.36, 37.13], [0.57, 7.41, 36.54], [-6.01, 9.14, 35.8], [2.4, 5.69, 35.9], [0.69, 3.86, 35.25], [-5.55, 9.98, 34.49], [1.83, 4.83, 34.67], [-6.77, 10.93, 34.02], [1.18, 5.75, 33.51], [-0.05, 2.07, 33.48], [2.68, 7.78, 32.71], [1.67, 6.62, 32.24], [-0.85, 1.56, 32.15], [0.34, 7.25, 31.53], [2.43, 5.66, 31.16]], "relaxed_positions_A": [[-6.12, 7.03, 6.99], [-7.35, 8.95, 7.5], [-5.6, 10.69, 7.56], [0.09, 5.17, 7.82], [-4.83, 7.16, 8.88], [-3.61, 9.28, 8.82], [-1.4, 6.21, 9.56], [-6.08, 12.1, 9.65], [1.21, 1.76, 9.63], [1.5, 4.18, 9.7], [-4.99, 10.21, 10.66], [-6.42, 8.2, 10.61], [0.05, 5.17, 11.43], [0.03, 1.56, 11.78], [3.46, 6.38, 11.79], [-1.23, 3.47, 12.67], [-6.13, 6.93, 12.67], [-4.94, 12.31, 13.55], [-8.35, 7.49, 13.55], [-4.94, 8.69, 13.89], [0.03, 3.67, 14.76], [1.46, 5.68, 14.76], [-6.36, 9.7, 15.63], [-8.58, 8.67, 15.68], [-6.13, 12.13, 15.68], [-3.44, 7.64, 15.72], [-0.03, 6.74, 16.59], [-1.46, 4.72, 16.59], [-4.87, 8.64, 17.46], [2.49, 5.03, 17.81], [0.99, 2.91, 17.81], [-6.13, 6.93, 18.68], [-1.23, 3.47, 18.68], [-7.39, 8.84, 19.55], [-5.9, 10.95, 19.55], [-0.03, 5.22, 19.89], [-4.87, 7.13, 20.77], [-3.44, 9.15, 20.77], [-1.46, 6.23, 21.64], [-6.13, 12.13, 21.68], [1.23, 1.73, 21.68], [1.46, 4.17, 21.72], [-4.94, 10.2, 22.6], [-6.36, 8.19, 22.6], [0.03, 5.18, 23.47], [0.03, 1.56, 23.81], [3.44, 6.38, 23.81], [-1.23, 3.47, 24.68], [-6.13, 6.93, 24.68], [-4.93, 12.32, 25.56], [-8.35, 7.49, 25.58], [-4.94, 8.69, 25.98], [0.03, 3.62, 26.77], [1.48, 5.61, 26.65], [-6.38, 9.73, 27.72], [-8.57, 8.66, 27.71], [3.65, 5.23, 27.71], [-3.47, 7.61, 27.9], [0.1, 6.58, 28.48], [-1.45, 4.7, 28.59], [-4.84, 8.98, 29.69], [1.98, 5.11, 29.53], [0.99, 2.79, 29.97], [-1.19, 3.25, 30.57], [1.24, 7.03, 6.99], [0.0, 8.95, 7.5], [-3.15, 3.75, 7.56], [-7.26, 5.17, 7.82], [2.53, 7.16, 8.88], [-1.16, 2.35, 8.82], [-8.75, 6.21, 9.56], [-3.63, 5.16, 9.65], [-1.24, 8.69, 9.63], [-5.86, 4.18, 9.7], [-2.54, 3.27, 10.66], [0.93, 8.2, 10.61], [-2.4, 12.1, 11.43], [-2.42, 8.49, 11.78], [-3.9, 6.38, 11.79], [-3.68, 10.4, 12.67], [1.23, 6.93, 12.67], [-2.49, 5.38, 13.55], [-0.99, 7.49, 13.55], [-2.49, 1.76, 13.89], [-2.42, 10.6, 14.76], [-5.9, 5.68, 14.76], [-3.91, 2.76, 15.63], [-1.23, 8.67, 15.68], [-3.68, 5.2, 15.68], [-0.99, 0.7, 15.72], [-7.39, 6.74, 16.59], [-3.91, 11.66, 16.59], [2.49, 8.64, 17.46], [-4.87, 5.03, 17.81], [-1.46, 9.85, 17.81], [1.23, 6.93, 18.68], [-3.68, 10.4, 18.68], [-0.03, 8.84, 19.55], [-3.44, 4.02, 19.55], [-2.49, 12.16, 19.89], [2.49, 7.13, 20.77], [-0.99, 2.21, 20.77], [-3.91, 13.17, 21.64], [-3.68, 5.2, 21.68], [-1.23, 8.67, 21.68], [-5.9, 4.17, 21.72], [-2.49, 3.27, 22.6], [0.99, 8.19, 22.6], [-7.32, 5.18, 23.47], [-2.42, 8.49, 23.81], [-3.91, 6.38, 23.81], [-3.68, 10.4, 24.68], [1.23, 6.93, 24.68], [-2.48, 5.39, 25.56], [-1.01, 7.49, 25.58], [2.41, 8.7, 25.89], [-2.37, 10.54, 26.75], [-5.89, 5.66, 26.76], [-3.92, 2.77, 27.61], [-1.22, 8.62, 27.76], [-3.68, 5.18, 27.72], [-1.03, 0.75, 27.75], [-7.25, 6.76, 28.6], [-3.83, 11.76, 28.43], [2.35, 8.65, 29.44], [-4.85, 5.01, 29.85], [-1.36, 9.72, 29.97], [-3.48, 10.73, 30.48], [-1.38, 8.72, 50.62], [-4.46, 10.85, 50.19], [-5.7, 9.79, 49.72], [-3.39, 11.39, 49.19], [-1.9, 10.97, 49.16], [-3.72, 12.59, 48.22], [-5.01, 9.38, 48.24], [-6.68, 7.39, 47.64], [-7.94, 6.6, 47.04], [-5.51, 8.37, 47.08], [-9.13, 7.54, 46.55], [-1.22, 9.15, 45.8], [-7.44, 5.7, 45.81], [-4.33, 10.89, 45.14], [-0.65, 10.02, 44.57], [-3.1, 11.77, 44.57], [-1.88, 10.9, 43.99], [-3.67, 12.63, 43.33], [-4.99, 9.16, 43.33], [-6.78, 7.42, 42.66], [-8.01, 6.56, 42.09], [-5.56, 8.3, 42.09], [-9.23, 7.43, 41.52], [-1.22, 9.16, 40.85], [-7.44, 5.7, 40.85], [-4.33, 10.89, 40.19], [-0.65, 10.02, 39.61], [-3.1, 11.77, 39.61], [-1.88, 10.9, 39.04], [-3.67, 12.63, 38.37], [-4.99, 9.16, 38.37], [-6.78, 7.42, 37.71], [-8.01, 6.56, 37.14], [-5.56, 8.3, 37.13], [-9.22, 7.43, 36.55], [-1.2, 9.19, 35.88], [-7.42, 5.55, 36.04], [-4.26, 10.86, 34.89], [-0.74, 9.93, 34.51], [-3.04, 11.89, 34.64], [-1.79, 11.06, 34.04], [-8.4, 6.23, 33.77], [-5.18, 9.14, 33.14], [-7.25, 7.92, 32.06], [-8.3, 6.67, 32.21], [-5.69, 8.23, 31.89], [0.08, 0.28, 31.66], [-2.86, 12.31, 31.46], [-1.38, 1.79, 50.62], [-4.46, 3.92, 50.19], [-0.8, 9.79, 49.72], [-3.39, 4.46, 49.19], [-1.9, 4.03, 49.16], [-3.72, 5.66, 48.22], [-0.1, 9.38, 48.24], [-1.78, 7.39, 47.64], [-3.04, 6.6, 47.04], [-0.61, 8.37, 47.08], [-4.23, 7.54, 46.55], [-1.22, 2.21, 45.8], [-2.54, 5.7, 45.81], [-4.33, 3.96, 45.14], [-0.65, 3.09, 44.57], [-3.1, 4.83, 44.57], [-1.88, 3.96, 43.99], [-3.67, 5.69, 43.33], [-0.09, 9.16, 43.33], [-1.88, 7.42, 42.66], [-3.1, 6.56, 42.09], [-0.65, 8.3, 42.09], [-4.33, 7.43, 41.52], [-1.22, 2.22, 40.85], [-2.54, 5.7, 40.85], [-4.33, 3.96, 40.19], [-0.65, 3.09, 39.61], [-3.1, 4.83, 39.61], [-1.88, 3.96, 39.04], [-3.67, 5.69, 38.37], [-0.09, 9.16, 38.37], [-1.88, 7.42, 37.71], [-3.1, 6.56, 37.14], [-0.65, 8.3, 37.13], [-4.32, 7.42, 36.56], [-1.24, 2.26, 35.94], [-2.6, 5.46, 36.05], [-4.19, 3.65, 34.78], [-0.55, 3.02, 34.69], [-2.98, 4.72, 34.68], [-1.68, 3.99, 34.08], [-3.33, 5.9, 33.66], [-0.73, 8.86, 33.28], [-2.28, 7.25, 31.7], [-3.43, 6.17, 32.1], [-0.97, 8.19, 31.83], [-4.87, 6.86, 31.94], [-3.44, 4.84, 31.16], [-6.29, 8.72, 50.62], [0.44, 3.92, 50.19], [-0.8, 2.85, 49.72], [1.51, 4.46, 49.19], [-6.8, 10.97, 49.16], [1.19, 5.66, 48.22], [-0.1, 2.45, 48.24], [3.13, 7.39, 47.64], [1.87, 6.6, 47.04], [-0.61, 1.44, 47.08], [0.67, 7.54, 46.55], [-6.12, 9.15, 45.8], [2.36, 5.7, 45.81], [0.58, 3.96, 45.14], [-5.56, 10.02, 44.57], [1.8, 4.83, 44.57], [-6.78, 10.9, 43.99], [1.23, 5.69, 43.33], [-0.09, 2.23, 43.33], [3.03, 7.42, 42.66], [1.8, 6.56, 42.09], [-0.65, 1.37, 42.09], [0.57, 7.43, 41.52], [-6.12, 9.16, 40.85], [2.36, 5.7, 40.85], [0.58, 3.96, 40.19], [-5.56, 10.02, 39.61], [1.8, 4.83, 39.61], [-6.78, 10.9, 39.04], [1.23, 5.69, 38.37], [-0.09, 2.23, 38.37], [3.03, 7.42, 37.71], [1.8, 6.56, 37.14], [-0.65, 1.37, 37.13], [0.56, 7.42, 36.56], [-6.01, 9.15, 35.81], [2.4, 5.69, 35.91], [0.7, 3.86, 35.27], [-5.55, 9.99, 34.49], [1.82, 4.84, 34.68], [-6.76, 10.94, 34.03], [1.17, 5.76, 33.52], [-0.06, 2.04, 33.53], [2.65, 7.78, 32.74], [1.65, 6.63, 32.25], [-0.86, 1.54, 32.17], [0.31, 7.24, 31.55], [2.4, 5.69, 31.16]], "largest_force_eV_per_A": 0.049}, "notes_on_the_results": {"warnings": ["IrAs₃'s bare levels, and so the dipole, are those of its partly filled plane, and may be far from a real surface's. So may the line-up, where the crystals hardly bond.", "Alone, the slab of SiO₂ has states deep in its gap, as a face that isn't fully reconstructed does. Its bare levels, the dipole and the work may therefore be far from a real surface's, and so may the line-up where the crystals hardly bond.", "The joined cell has rearranged, moving an atom of O in SiO₂ by 1.3 Å, and another search could end elsewhere.", "Alone, the slab of SiO₂ has rearranged, moving an atom of O by 2.0 Å. Its bare levels are that slab's, and the work is measured against it.", "The joined cell is the search's own, and wasn't started again from the lower bare film, so it may not be the lowest. A lower one would have a higher work, and could have another line-up and dipole.", "The comparison with measurements had each search's own bare slabs and joined cell, so it doesn't test a work that is found this way."]}, "run_times": ["structure search with the learned potential PET-MAD and D3 (272 atoms): 930 s on 16 vCPUs (AMD EPYC).", "r²SCAN+rVV10 potentials and edges of a bulk crystal in our DFT code, 2 runs (6 to 16 atoms): 6 to 7 s each on 16 vCPUs (AMD EPYC).", "HSE06 band edges of a bulk crystal in our DFT code, 2 runs (6 to 16 atoms): 8 to 31 s each on 16 vCPUs (AMD EPYC).", "r²SCAN+rVV10 relaxation of a slab in our DFT code, 5 runs (128 to 272 atoms): 153 to 2,618 s each on 16 vCPUs (AMD EPYC, Intel Xeon).", "r²SCAN+rVV10 single point of a slab in our DFT code, 5 runs (128 to 272 atoms): 94 to 796 s each on 16 vCPUs (AMD EPYC, Intel Xeon).", "r²SCAN+rVV10 relaxation of the film that starts from the table's slab in our DFT code (144 atoms): 353 s on 16 vCPUs (Intel Xeon).", "r²SCAN+rVV10 single point of the film that starts from the table's slab in our DFT code (144 atoms): 197 s on 16 vCPUs (Intel Xeon).", "HSE06 band edges of IrAs₃, at listed points and over the zone, in our DFT code (16 atoms): 15 s on 16 vCPUs (AMD EPYC).", "HSE06 band edges of SiO₂, at listed points and over the zone, in our DFT code (6 atoms): 9 s on 16 vCPUs (AMD EPYC)."]}